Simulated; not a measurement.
{"material": "Fddd TiGe₂(111) on Fddd Sc₂Te₃(001)", "family": "metals on semiconductors and insulators", "design": {"substrate": "Sc2Te3", "film": "TiGe2", "fit": 1}, "method": "One abrupt interface between two stoichiometric slabs in vacuum, at 0 K, with the film strained to the substrate. Indices are on the axes of each space group's standard setting. Each crystal was relaxed beforehand in r²SCAN+rVV10 in VASP. The learned potential PET-MAD ranked its faces and endings, and with D3 chose the arrangement, and but for magnetic metals and some other magnets set the film's thinning and inner displacements and each slab's far face, which DFT holds as they are. r²SCAN+rVV10 in our DFT code (PAW, 480 eV, dipole correction) relaxed up to 6 Å on each side of the interface, and the same atoms of each slab alone, for up to three pairs of endings. The values are those of the pair with the highest work of separation less the cost of its two cuts, which is the potential's less what the bare slabs gain in DFT. Band edges are those of the unstrained bulk crystals in HSE06, plus any spin–orbit shift from r²SCAN in VASP, lined up by the atoms' potentials in each slab's middle, and followed to the interface along any field there.", "check_against_measurements": {"summary": "The barriers were compared with published measurements on 249 pairs, whatever face was measured and with a pair's two barriers related by its measured gap, and were 0.45 eV off for electrons and 0.53 for holes (root mean square), with the largest misses on wide gaps. Their differences between two substrates under one metal beat predicting none, though for electrons only narrowly without the gaps of over 5 eV, but those between two metals on one substrate didn't: they were 0.44 eV off against 0.38, though 70% of those measured at 0.2 eV or more had the right sign. The works were compared with those of 62 pairs, mostly from liquid drops on ceramics or glass and then raised by 28% (the median by which the solid metals' calculated surface energies exceed their liquids' measured surface tensions), and were 0.76 J/m² too high on average, most of all on nitrides, SiC and diamond, and their differences were worse than predicting none (1.04 against 0.54 J/m²). The dipole is unchecked. Where two metals' barriers were calculated to differ by 0.65 eV or more, the measured difference was typically a third of that, so a ranking of metals is the calculation's, and may not hold in real contacts. The 25 electron barriers that were calculated at 0.6 eV or less, with 1.5 eV or more for holes, were 0.5 eV too low on average. About a fifth of the library was added after this comparison: most of its magnets, ordered alloys and semimetals, every crystal of over 24 atoms, and those with Pr, Nd or a noble gas. Eleven electron barriers with those metals, seven of them Cr's, were then 0.77 eV off, or 0.43 without Cr on BN, which was 2.2 eV too low. Three more were stopped unfinished.", "properties": {"electron barrier": {"bar": "missed, with an error in a change of substrate of 0.63 eV, against a bar of 0.40 and 1.31 for predicting no change", "least_change_taken_as_resolved": "0.65 eV"}, "hole barrier": {"bar": "missed, with an error in a change of substrate of 0.80 eV, against a bar of 0.40 and 1.71 for predicting no change", "least_change_taken_as_resolved": "0.8 eV"}}, "failed": {"a barrier's change between two metals on one substrate": "an error of 0.44 eV, against a bar of 0.40 and 0.38 for predicting no change", "work of separation": "an error in a change of 1.04 J/m², against a bar of 0.45 and 0.54 for predicting no change"}}, "known_limit": "Against measurements of liquid metals on crystals with a gap, this method's works of separation did worse than predicting no change. They are those of ideal, clean faces, and can be many times the measured ones, above all on diamond, SiC and nitrides.", "warnings": ["Nothing tests how far the two crystals would react in time, or whether this interface could be grown. Other faces, endings or oxygen contents can give very different values."], "caution": "Some of these results are doubtful; see the notes after them.", "substrate": {"formula": "Sc2Te3", "space_group": "Fddd", "lattice_lengths_A": [8.261, 11.688, 24.725], "face": "(001)", "cells_in_the_ending": 1, "outer_planes_before_relaxing": "ScTe₂, Sc₂Te₂ at 2.1 Å", "on_the_relaxed_bare_face": "each element's outermost atom lies at a depth of 0.0 Å for Te and 0.5 Å for Sc", "hse06_gap_eV": 0.33, "r2scan_rvv10_gap_without_spin_orbit_coupling_eV": 0.25, "spin_orbit_coupling_included": true, "bare_ionisation_energy_eV": 4.74, "bare_electron_affinity_eV": 4.41}, "film": {"formula": "TiGe2", "space_group": "Fddd", "lattice_lengths_A": [5.016, 8.589, 8.74], "face": "(111)", "cells_in_the_ending": 1, "outer_planes_before_relaxing": "Ge, Ge at 1.0 Å, Ti at 1.3 Å, Ti at 2.3 Å", "on_the_relaxed_bare_face": "each element's outermost atom lies at a depth of 0.0 Å for Ge and 1.1 Å for Ti", "note": "The lattice lengths are the unstrained crystal's, and the bare levels the strained film's.", "bare_work_function_eV": 4.46}, "fit": "4 cells of TiGe₂(111) on 2 of Sc₂Te₃(001), with [2-1-1] along [100], in 96.6 Å² and 152 atoms; the film is strained by +4.4% and −4.7% in the plane and +0.8% along its normal", "values": {"electron_barrier_eV": 0.19, "hole_barrier_eV": 0.14, "work_of_separation_J_per_m2": 0.72, "shortest_distance_across_A": 2.66, "interface_dipole_eV": -0.15}, "standard_errors": {"electron_barrier_eV": 0.2, "hole_barrier_eV": 0.2, "interface_dipole_eV": 0.2}, "definitions": {"electron_barrier_eV": "The substrate's conduction edge less the Fermi level.", "hole_barrier_eV": "The Fermi level less the substrate's valence edge.", "work_of_separation_J_per_m2": "The energy to part the interface into two relaxed slabs, with the film still strained.", "shortest_distance_across_A": "The shortest distance between an atom of the substrate and one of the film.", "interface_dipole_eV": "How far joining raises the film's levels against the substrate's, from where a common vacuum level puts them.", "standard_errors": "Rough allowances for tied endings, a field in a slab, charge in r²SCAN's bands or a semimetal's gap on the k-mesh. They aren't statistical, and leave out the method's own error."}, "search": ["the learned potential PET-MAD, with D3's dispersion, relaxed 32 placings, and has a work of separation of 0.83 J/m² for this one", "Sc₂Te₃ ends, before relaxing and in one cell of its face, in ScTe₂, Sc₂Te₂ at 2.1 Å", "TiGe₂ ends, before relaxing and in one cell of its face, in Ge, Ge at 1.0 Å, Ti at 1.3 Å, Ti at 2.3 Å"], "other_endings": [], "bonding": "shortest distance across 2.66 Å (Ge–Sc, the film's atom first); contacts within 1.17 times their covalent radii and 0.7 Å of both atoms' shortest: Ge–Sc 5.2 per nm² at 2.66–3.13 Å, Ge–Te 1.0 per nm² at 2.76 Å, Ti–Te 4.1 per nm² at 3.03–3.33 Å, Ti–Sc 1.0 per nm² at 3.23 Å", "structure": {"cell_A": [[-4.768, 6.746, 0.0], [-9.545, -6.746, 0.0], [0.0, 0.0, 50.4]], "symbols": "Te Te Sc Sc Te Te Sc Sc Te Te Te Te Sc Sc Te Te Sc Sc Te Te Te Te Sc Sc Te Te Sc Sc Te Te Te Te Sc Sc Te Te Sc Sc Te Te Te Te Sc Sc Te Te Sc Sc Te Te Te Te Sc Sc Te Te Sc Sc Te Te Te Te Sc Sc Te Te Sc Sc Te Te Te Te Sc Sc Te Te Sc Sc Te Te Ge Ge Ti Ti Ge Ge Ge Ge Ti Ti Ge Ge Ge Ge Ti Ti Ge Ge Ge Ge Ti Ti Ge Ge Ge Ge Ti Ti Ge Ge Ge Ge Ti Ti Ge Ge Ge Ge Ti Ti Ge Ge Ge Ge Ti Ti Ge Ge Ge Ge Ti Ti Ge Ge Ge Ge Ti Ti Ge Ge Ge Ge Ti Ti Ge Ge Ge Ge Ti Ti Ge Ge", "substrate_atoms": 80, "positions_from_the_learned_potential_A": [[-9.68, -1.78, 7.55], [-4.63, 1.78, 7.55], [-11.93, -3.37, 8.1], [-3.58, 0.0, 9.6], [-1.13, 1.58, 9.8], [-13.18, -1.58, 9.8], [-5.96, 3.37, 9.6], [-11.93, -3.37, 11.79], [-4.76, 1.71, 11.72], [-9.55, -1.71, 11.72], [-13.12, -1.69, 13.8], [-1.19, 1.69, 13.8], [-5.96, 3.37, 13.83], [-2.38, 3.37, 15.84], [-9.56, -1.66, 15.85], [-4.75, 1.66, 15.85], [-4.77, 6.75, 15.86], [-5.96, 3.37, 17.88], [-1.19, 1.69, 17.91], [-13.12, -1.69, 17.91], [-4.77, 1.69, 19.98], [-9.54, -1.69, 19.98], [-7.16, 0.0, 20.01], [-8.35, -3.37, 22.03], [-3.56, 5.03, 22.04], [-10.75, -5.03, 22.04], [-10.73, -0.0, 22.04], [-0.0, -0.0, 24.06], [-9.54, -1.69, 24.09], [-4.77, 1.69, 24.09], [-1.2, 1.69, 26.14], [-3.56, 5.02, 26.11], [-10.72, -0.0, 26.14], [-4.77, 6.71, 28.1], [-4.7, 1.63, 28.32], [-9.46, -1.77, 28.13], [-11.92, -3.32, 28.17], [-3.51, -0.36, 30.19], [-13.04, -1.58, 30.22], [-1.31, 1.58, 30.21], [-2.52, -1.78, 7.55], [-11.78, 1.78, 7.55], [-4.77, -3.37, 8.1], [-10.74, 0.0, 9.6], [-8.29, 1.58, 9.8], [-6.03, -1.58, 9.8], [-8.35, -3.37, 9.6], [-4.77, -3.37, 11.79], [-7.15, -5.04, 11.72], [-7.16, 5.04, 11.72], [-5.96, -1.69, 13.8], [-8.35, 1.69, 13.8], [-8.35, -3.37, 13.83], [-4.77, -3.37, 15.84], [-2.4, -1.66, 15.85], [-11.91, 1.66, 15.85], [-7.16, -0.0, 15.86], [-8.35, -3.37, 17.88], [-8.35, 1.69, 17.91], [-5.96, -1.69, 17.91], [-7.16, -5.06, 19.98], [-7.15, 5.06, 19.98], [-0.0, -0.0, 20.01], [-5.96, 3.37, 22.03], [-5.95, -1.71, 22.04], [-8.37, 1.71, 22.04], [-3.58, -0.0, 22.04], [-7.16, 0.0, 24.06], [-2.39, -1.69, 24.09], [-11.93, 1.69, 24.09], [-8.33, 1.65, 26.19], [-5.96, -1.69, 26.14], [-3.59, -0.01, 26.16], [-7.1, -0.03, 28.24], [-7.2, -5.03, 28.14], [-7.11, 4.9, 28.04], [-4.82, -3.38, 28.17], [-10.62, 0.02, 30.03], [-6.05, -1.81, 30.37], [-8.26, 1.76, 30.25], [-11.89, 0.66, 42.85], [-4.35, 5.82, 42.28], [-9.53, -5.09, 41.76], [-6.74, -3.92, 40.93], [-12.12, 0.3, 40.4], [-9.22, -3.68, 39.63], [-9.92, -6.18, 39.23], [-11.8, 1.59, 38.21], [-12.38, -0.93, 37.93], [-9.52, -4.94, 36.96], [-5.29, 6.05, 36.64], [-12.03, 0.32, 35.64], [-7.94, -3.91, 35.19], [-9.75, -6.25, 34.32], [-10.45, -3.58, 34.11], [-12.29, -0.84, 33.03], [-9.13, -4.9, 32.31], [-6.23, 5.02, 31.65], [-7.12, 4.03, 42.85], [-9.12, 2.45, 42.28], [-4.76, -1.72, 41.76], [-1.97, -0.55, 40.93], [-7.35, 3.68, 40.4], [-4.45, -0.31, 39.63], [-5.14, -2.8, 39.23], [-7.02, 4.97, 38.21], [-7.6, 2.44, 37.93], [-4.76, -1.56, 36.96], [-10.05, 2.69, 36.6], [-7.24, 3.66, 35.68], [-3.13, -0.53, 35.27], [-5.16, -2.9, 34.14], [-5.6, -0.28, 34.04], [-7.35, 2.46, 33.0], [-3.55, -1.68, 32.8], [-11.55, 1.71, 31.9], [-2.34, 2.34, 42.85], [-4.35, 0.77, 42.28], [-4.75, 3.34, 41.76], [-11.51, -2.23, 40.93], [-2.58, 1.99, 40.4], [-4.44, 4.75, 39.63], [-5.14, 2.26, 39.23], [-11.8, -3.47, 38.21], [-2.83, 0.75, 37.93], [-4.75, 3.51, 36.98], [-5.27, 0.98, 36.65], [-2.42, 1.92, 35.67], [-12.62, -2.19, 35.31], [-5.04, 2.24, 34.42], [-5.6, 4.77, 34.12], [-2.68, 0.82, 33.07], [-3.31, 3.39, 32.83], [-5.01, 1.56, 31.92], [-7.12, -1.03, 42.85], [-9.13, -2.61, 42.28], [-9.53, -0.03, 41.76], [-6.74, 1.14, 40.93], [-7.35, -1.38, 40.4], [-9.22, 1.38, 39.63], [-9.91, -1.12, 39.23], [-7.03, -0.09, 38.21], [-7.61, -2.62, 37.93], [-9.53, 0.15, 36.97], [-10.04, -2.39, 36.67], [-7.18, -1.46, 35.64], [-7.81, 1.18, 35.3], [-9.86, -1.12, 34.46], [-10.29, 1.36, 34.12], [-7.59, -2.66, 32.96], [-8.08, -0.03, 32.84], [-9.9, -1.83, 32.0]], "relaxed_positions_A": [[-9.68, -1.78, 7.55], [-4.63, 1.78, 7.55], [-11.93, -3.37, 8.1], [-3.58, 0.0, 9.6], [-1.13, 1.58, 9.8], [-13.18, -1.58, 9.8], [-5.96, 3.37, 9.6], [-11.93, -3.37, 11.79], [-4.76, 1.71, 11.72], [-9.55, -1.71, 11.72], [-13.12, -1.69, 13.8], [-1.19, 1.69, 13.8], [-5.96, 3.37, 13.83], [-2.38, 3.37, 15.84], [-9.56, -1.66, 15.85], [-4.75, 1.66, 15.85], [-4.77, 6.75, 15.86], [-5.96, 3.37, 17.88], [-1.19, 1.69, 17.91], [-13.12, -1.69, 17.91], [-4.77, 1.69, 19.98], [-9.54, -1.69, 19.98], [-7.16, 0.0, 20.01], [-8.35, -3.37, 22.03], [-3.56, 5.03, 22.04], [-10.75, -5.03, 22.04], [-10.73, 0.0, 22.04], [0.0, 0.0, 24.06], [-9.54, -1.69, 24.09], [-4.77, 1.69, 24.09], [-1.2, 1.69, 26.14], [-3.55, 5.01, 26.13], [-10.71, -0.01, 26.15], [-4.75, 6.72, 28.12], [-4.68, 1.64, 28.37], [-9.45, -1.79, 28.13], [-11.88, -3.37, 28.21], [-3.52, -0.35, 30.21], [-13.0, -1.62, 30.19], [-1.25, 1.54, 30.3], [-2.52, -1.78, 7.55], [-11.78, 1.78, 7.55], [-4.77, -3.37, 8.1], [-10.74, 0.0, 9.6], [-8.29, 1.58, 9.8], [-6.03, -1.58, 9.8], [-8.35, -3.37, 9.6], [-4.77, -3.37, 11.79], [-7.15, -5.04, 11.72], [-7.16, 5.04, 11.72], [-5.96, -1.69, 13.8], [-8.35, 1.69, 13.8], [-8.35, -3.37, 13.83], [-4.77, -3.37, 15.84], [-2.4, -1.66, 15.85], [-11.91, 1.66, 15.85], [-7.16, 0.0, 15.86], [-8.35, -3.37, 17.88], [-8.35, 1.69, 17.91], [-5.96, -1.69, 17.91], [-7.16, -5.06, 19.98], [-7.15, 5.06, 19.98], [0.0, 0.0, 20.01], [-5.96, 3.37, 22.03], [-5.95, -1.71, 22.04], [-8.37, 1.71, 22.04], [-3.58, 0.0, 22.04], [-7.16, 0.0, 24.06], [-2.39, -1.69, 24.09], [-11.93, 1.69, 24.09], [-8.33, 1.65, 26.19], [-5.95, -1.68, 26.15], [-3.59, -0.0, 26.19], [-7.11, -0.02, 28.26], [-7.19, -5.02, 28.12], [-7.09, 4.92, 28.06], [-4.79, -3.37, 28.18], [-10.62, 0.02, 30.02], [-6.03, -1.81, 30.34], [-8.28, 1.76, 30.23], [-11.89, 0.66, 42.9], [-4.35, 5.83, 42.32], [-9.53, -5.09, 41.81], [-6.74, -3.91, 40.97], [-12.13, 0.31, 40.44], [-9.22, -3.67, 39.68], [-9.92, -6.17, 39.28], [-11.8, 1.6, 38.26], [-12.38, -0.93, 37.97], [-9.55, -4.93, 36.97], [-5.33, 6.08, 36.64], [-12.06, 0.36, 35.7], [-7.95, -3.91, 35.22], [-9.91, -6.19, 34.23], [-10.45, -3.57, 34.11], [-12.3, -0.81, 33.03], [-8.97, -4.85, 32.34], [-6.17, 4.95, 31.62], [-7.12, 4.03, 42.9], [-9.13, 2.46, 42.32], [-4.76, -1.71, 41.81], [-1.97, -0.54, 40.97], [-7.35, 3.68, 40.44], [-4.45, -0.3, 39.68], [-5.15, -2.8, 39.28], [-7.03, 4.97, 38.26], [-7.61, 2.45, 37.97], [-4.78, -1.56, 36.98], [-10.08, 2.7, 36.63], [-7.29, 3.71, 35.72], [-3.15, -0.51, 35.32], [-5.12, -2.84, 34.19], [-5.61, -0.25, 34.06], [-7.47, 2.49, 33.06], [-3.5, -1.64, 32.76], [-11.44, 1.72, 31.9], [-2.35, 2.35, 42.9], [-4.36, 0.77, 42.32], [-4.76, 3.35, 41.81], [-11.51, -2.23, 40.97], [-2.58, 2.0, 40.44], [-4.45, 4.76, 39.68], [-5.14, 2.26, 39.28], [-11.8, -3.46, 38.26], [-2.84, 0.76, 37.97], [-4.77, 3.53, 37.02], [-5.3, 1.0, 36.67], [-2.5, 2.0, 35.7], [-12.67, -2.13, 35.34], [-5.08, 2.29, 34.47], [-5.63, 4.8, 34.15], [-2.88, 0.86, 33.13], [-3.31, 3.44, 32.83], [-5.14, 1.68, 31.96], [-7.12, -1.03, 42.9], [-9.13, -2.6, 42.32], [-9.53, -0.03, 41.81], [-6.74, 1.15, 40.97], [-7.36, -1.38, 40.44], [-9.22, 1.38, 39.68], [-9.92, -1.11, 39.28], [-7.03, -0.09, 38.26], [-7.61, -2.61, 37.97], [-9.56, 0.16, 37.0], [-10.06, -2.39, 36.67], [-7.23, -1.4, 35.67], [-7.84, 1.2, 35.35], [-9.89, -1.07, 34.48], [-10.32, 1.41, 34.17], [-7.58, -2.63, 33.01], [-8.03, -0.0, 32.85], [-9.88, -1.82, 32.03]], "largest_force_eV_per_A": 0.06}, "notes_on_the_results": {"warnings": ["r²SCAN all but closes Sc₂Te₃'s gap, so its edges are less sure.", "The Fermi level has reached r²SCAN's own conduction band, whose carriers hold it back, so the barriers are less sure. The edges are read just behind the relaxed atoms.", "The joined cell has rearranged, moving an atom of Ge in TiGe₂ by 1.7 Å, and another search could end elsewhere."]}, "run_times": ["structure search with the learned potential PET-MAD and D3 (152 atoms): 314 s on 16 vCPUs (AMD EPYC).", "r²SCAN+rVV10 potentials and edges of a bulk crystal in our DFT code (20 atoms): 26 s on 16 vCPUs (Intel Xeon).", "HSE06 band edges of a bulk crystal in our DFT code (20 atoms): 36 s on 60 vCPUs (AMD EPYC).", "r²SCAN+rVV10 relaxation of a slab in our DFT code, 3 runs (72 to 152 atoms): 76 to 526 s each on 16 vCPUs (AMD EPYC, Intel Xeon).", "r²SCAN+rVV10 single point of a slab in our DFT code (152 atoms): 499 s on 60 vCPUs (Intel Xeon).", "r²SCAN+rVV10 single point of a slab in our DFT code, 2 runs (72 to 80 atoms): 100 to 107 s each on 16 vCPUs (AMD EPYC)."]}